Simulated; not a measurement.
{"formula": "GaCmTeO6", "space_group": "P-31c", "property": "effective masses", "method": {"name": "r²SCAN without spin–orbit coupling or phonons, as the bare bands' conductivity masses, averaged over each edge's carriers at 300 K", "program": "The DFT code and BoltzTraP2 26.3.1"}, "notes": ["A carrier's mass is the harmonic mean over directions.", "The distance to the next band is the least at one k-point, among the states within 0.1 eV of the edge.", "The moments are held in their order, which a real crystal may have lost at 300 K. Another order, even of nearly the same energy, can halve or double a heavy mass.", "In reality an actinide's 5f bands are much changed by spin–orbit coupling and by correlation, which are left out, so the figures for any edge that is made of them are only a rough guide.", "The remaining notes are on the crystal's structure and ground state.", "Nearly all the compounds of Cm from which the hull is built are copies of like elements' compounds, so a missing competing phase is likelier than usual.", "The gap in r²SCAN is typically 20 to 30% too narrow, by our tests.", "With spin–orbit coupling a gap in r²SCAN is usually too narrow, so it needn't be nearer the real one than the gap without.", "r²SCAN can choose the wrong magnetic order, or give one to a crystal that really has none."], "caution": "Some of these results are doubtful; see the notes after them.", "structure": {"cell": {"a": 5.138, "c": 10.143}, "sites": [["Ga", "2c", "1/3", "2/3", 0.25], ["Cm", "2b", 0, 0, 0], ["Te", "2d", "2/3", "1/3", 0.25], ["O", "12i", 0.0082, 0.3731, 0.6433]], "relaxed_in": "r²SCAN", "starting_structure": "a guess, made by putting other elements into another crystal's structure, with its cell estimated from like compounds, by learned potentials and a fit to DFT's volumes"}, "values": {"electron_mass_mₑ": 0.45, "electron_masses_by_direction_mₑ": {"in the ab plane": 0.42, "along c": 0.52}, "electron_density_of_states_mass_mₑ": 0.44, "effective_density_of_conduction_states_at_300_K_per_cm3": 7.3e+18, "conduction_bottom_at": "Γ", "distance_to_the_next_conduction_band_of_its_spin_eV": 0.75, "hole_mass_mₑ": 11, "hole_masses_by_direction_mₑ": {"in the ab plane": 7.9, "along c": 41}, "hole_density_of_states_mass_mₑ": 16, "effective_density_of_valence_states_at_300_K_per_cm3": 1.7e+21, "valence_top_at": "M", "distance_to_the_next_valence_band_of_its_spin_eV": 0.0}, "ground_state": {"method": "r²SCAN", "program": "dft", "energy_above_hull_meV_per_atom": 0, "magnetic_order": "antiferromagnetic"}, "notes_on_the_results": {"on_the_method": {"known_error": "We have no test on magnets or on bands as narrow as its holes', whose masses depend strongly on the functional, and whose real carriers often hop as small polarons."}}, "run_times": {"this_property": ["r²SCAN single point with band energies, 5 runs (18 atoms, 256 k-points, spin-polarised): from 18 s (bands at 46 k-points) to 1.7 min (bands at 320 k-points) on 16 vCPUs, summing to 4.9 min.", "BoltzTraP2, band interpolation and Boltzmann transport (18 atoms, 12 bands, 337 irreducible k-points): 7 s on 4 vCPUs (Intel Xeon).", "Together these used 79 vCPU-minutes."]}}